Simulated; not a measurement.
{"formula": "Ra2CaPoO6", "space_group": "Fm-3m", "property": "band gap", "method": {"name": "HSE06, without phonons or spin–orbit coupling, but for the values that name the coupling", "program": "dft", "known_error": "In our tests on 150 semiconductors to which it gave 1 to 4 eV, HSE06 missed the measured gap by 0.3 eV on average, and was up to about 1 eV too narrow in ionic ones."}, "notes": ["The change that spin–orbit coupling makes to the gap is from HSE06 made self-consistent with it.", "The remaining notes are on the crystal's structure and ground state.", "Nearly all the compounds of Po and Ra from which the hull is built are copies of like elements' compounds, so a missing competing phase is likelier than usual."], "values": {"band_gap_eV": 3.12, "gap_type": "direct", "valence_top_at": "Γ", "conduction_bottom_at": "Γ", "least_direct_gap_eV": 3.12, "band_gap_with_spin_orbit_eV": 3.16, "least_direct_gap_with_spin_orbit_eV": 3.16}, "structure": {"cell": {"a": 8.681}, "sites": [["Ra", "8c", 0.25, 0.25, 0.25], ["Ca", "4a", 0, 0, 0], ["Po", "4b", 0.5, 0.5, 0.5], ["O", "24e", 0.2644, 0, 0]], "relaxed_in": "r²SCAN", "starting_structure": "a guess, made by putting other elements into another crystal's structure, with its cell estimated from like compounds, by learned potentials and a fit to DFT's volumes"}, "ground_state": {"method": "r²SCAN", "program": "dft", "energy_above_hull_meV_per_atom": 0, "band_gap_eV": 2.09, "band_gap_with_spin_orbit_eV": 2.13, "magnetic_order": "none"}, "run_times": {"this_property": ["HSE06 single point with band energies (10 atoms, 4×4×4 k-mesh, bands at 1 k-point): 17 s on 16 vCPUs (Intel Xeon).", "HSE06 single point (10 atoms, 3×3×3 k-mesh): 17 s on 16 vCPUs (Intel Xeon).", "HSE06+SOC single point (10 atoms, 3×3×3 k-mesh): 76 s on 32 vCPUs (Intel Xeon).", "Together these used 50 vCPU-minutes."]}}